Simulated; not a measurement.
{"formula": "Sr5In4Bi5", "space_group": "P4nc", "property": "Bader charges", "method": {"name": "r²SCAN+rVV10, with Bader's analysis of the density", "program": "our DFT code", "known_error": "In our tests on over 100 crystals, our DFT code's and VASP's mean charges of an element differed by 0.01 e in the median, and by about 0.3 e at most, in perchlorates, where our DFT code's match a calculation with all the electrons."}, "notes": ["Sites are numbered by element in the order of the structure's list, and are given only where an element's atoms differ by 0.05 e or more.", "A Bader charge is not an oxidation state: in a salt it's usually smaller, and in an alloy it also counts how the atoms share the space.", "Our own script averages the atoms' charges, and gives any maximum of the density on a bond between two like atoms of a non-metal or metalloid to those atoms.", "Electrons between the atoms, as in an electride, count as an atom's unless the density has a maximum there.", "The values leave out spin–orbit coupling."], "caution": "The crystal's structure or ground state is in some doubt; see the notes after the results.", "values": {"mean_charges_e": {"Sr": 1.38, "In": -0.15, "Bi": -1.26}, "charges_of_unlike_sites_e": {"Bi1": -1.35, "Bi2": -1.24}, "mean_basin_volumes_Å3": {"Sr": 21.8, "In": 29.3, "Bi": 47.8}}, "structure": {"cell": {"a": 10.284, "c": 8.8}, "sites": [["Sr", "2a", 0, 0, 0], ["Sr", "8c", 0.1061, 0.3058, 0.3261], ["In", "8c", 0.0732, 0.8124, 0.6711], ["Bi", "2a", 0, 0, 0.3744], ["Bi", "8c", 0.0995, 0.6876, 0.0028]], "relaxed_in": "r²SCAN+rVV10", "starting_structure": "a guess, made by putting other elements into another crystal's structure, and relaxing or resizing it with learned potentials"}, "ground_state": {"method": "r²SCAN+rVV10", "program": "our DFT code", "energy_above_hull_meV_per_atom": 33, "magnetic_order": "none"}, "notes_on_the_results": {"notes": ["The remaining notes are on the crystal's structure and ground state.", "Spin–orbit coupling takes the ground state's density of states at the Fermi level from 0.63 to 0.43 per eV per atom. So large a change may come from a sharp peak, and is then unreliable."]}, "run_times": {"this_property": ["Our DFT code, r²SCAN+rVV10 single point with Bader charges (28 atoms, 96 k-points): 86 s on 16 vCPUs (Intel Xeon)."]}}